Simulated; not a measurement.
{"series": "Adsorption of the compounds MMe3 on amorphous Ta₂O₅ with 4.7 OH per nm²", "what_changes": "the central atom M", "about": "These values are gathered from the members' own records, and the series may have further members that aren't given here. A pair of members is compared in the methods that have both. The methods disagree on it if two put it in opposite orders, each by more than any stated margin, and it's otherwise too close to tell if one is within that margin. Signs are counted likewise. A percentage is null where the mean size is within the margin. Agreement between methods doesn't show that they're right.", "quantities": [{"quantity": "adsorption energy, in eV", "methods_and_checks": ["Plane-wave PAW DFT, with one adsorbate in a periodic slab's cell. A learned potential proposed the poses, r²SCAN+rVV10 relaxed the best, and the other functionals took its lowest structure, which they relaxed again on metals and left as it was elsewhere, so another form may be lower in them. Each value is for the lowest structure found in which the adsorbate stays whole, counted from the clean slab and the free adsorbate, and is negative for binding. A member that reacted in every start, or in effect in its lowest structure, is missing. Reactions weren't searched for and no barrier was calculated, so a member with no remark on a lower product may be only metastable too. Members can also differ in their cell, as each one's coverage shows, and unlike surfaces in their slab's thickness and in how fully they're ended."], "members": [{"member": "AlMe3", "note": "0.8 per nm²; Al bonded to the surface's O at 1.89 Å; counted from a metastable form of the clean slab; counted from the monomer, though its vapour can be largely dimers; its class is unchecked against measurements", "r²SCAN+rVV10": -1.79, "rev-vdW-DF2": -1.56, "RPBE-D3": -1.66, "HSE06-D3": -1.89, "ωB97M-V": -1.74}, {"member": "GaMe3", "note": "0.8 per nm²; Ga bonded to the surface's O at 2.07 Å; counted from a metastable form of the clean slab; its class is unchecked against measurements", "r²SCAN+rVV10": -1.25, "rev-vdW-DF2": -1.03, "RPBE-D3": -1.15, "HSE06-D3": -1.34, "ωB97M-V": -1.21}, {"member": "InMe3", "note": "0.8 per nm²; C bonded to the surface's Ta at 2.31 Å, with 1 In–C bond much stretched, reaching below the outermost atoms; counted from a metastable form of the clean slab; its class is unchecked against measurements; its own record has a doubt", "r²SCAN+rVV10": -1.32, "rev-vdW-DF2": -1.09, "RPBE-D3": -1.23, "HSE06-D3": -1.34, "ωB97M-V": -1.29}], "agreement": {"margin": 0.05, "all methods": {"on_each_member's_sign": {"agree": 3, "disagree": 0}, "on_each_pair's_order": {"agree": 2, "disagree": 0, "too_close_to_tell": 1}}, "rev-vdW-DF2 against r²SCAN+rVV10": {"on_each_member's_sign": {"agree": 3, "disagree": 0}, "on_each_pair's_order": {"agree": 3, "disagree": 0}, "mean_difference": 0.227, "mean_absolute_difference_as_percent_of_the_mean_size": 15.6, "mean_absolute_difference_in_changes_between_members_as_percent_of_their_mean_size": 1.9}, "RPBE-D3 against r²SCAN+rVV10": {"on_each_member's_sign": {"agree": 3, "disagree": 0}, "on_each_pair's_order": {"agree": 3, "disagree": 0}, "mean_difference": 0.107, "mean_absolute_difference_as_percent_of_the_mean_size": 7.3, "mean_absolute_difference_in_changes_between_members_as_percent_of_their_mean_size": 7.4}, "HSE06-D3 against r²SCAN+rVV10": {"on_each_member's_sign": {"agree": 3, "disagree": 0}, "on_each_pair's_order": {"agree": 2, "disagree": 0, "too_close_to_tell": 1}, "mean_difference": -0.07, "mean_absolute_difference_as_percent_of_the_mean_size": 4.8, "mean_absolute_difference_in_changes_between_members_as_percent_of_their_mean_size": 14.8}, "ωB97M-V against r²SCAN+rVV10": {"on_each_member's_sign": {"agree": 3, "disagree": 0}, "on_each_pair's_order": {"agree": 3, "disagree": 0}, "mean_difference": 0.04, "mean_absolute_difference_as_percent_of_the_mean_size": 2.8, "mean_absolute_difference_in_changes_between_members_as_percent_of_their_mean_size": 3.7}}}]}